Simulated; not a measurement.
{"material": "Pmmn Cu₃Al(100) on R-3c ZnCO₃(10-14)", "family": "metals on semiconductors and insulators", "design": {"substrate": "ZnCO3", "film": "Cu3Al", "fit": 1}, "method": "One abrupt interface between two stoichiometric slabs in vacuum, at 0 K, with the film strained to the substrate. Indices are on the axes of each space group's standard setting. Each crystal was relaxed beforehand in r²SCAN+rVV10 in VASP. The learned potential PET-MAD ranked its faces and endings, and with D3 chose the arrangement, and but for magnetic metals and some other magnets set the film's thinning and inner displacements and each slab's far face, which DFT holds as they are. r²SCAN+rVV10 in our DFT code (PAW, 480 eV, dipole correction) relaxed up to 6 Å on each side of the interface, and the same atoms of each slab alone, for up to three pairs of endings. The values are those of the pair with the highest work of separation less the cost of its two cuts, which is the potential's less what the bare slabs gain in DFT. Band edges are those of the unstrained bulk crystals in HSE06, plus any spin–orbit shift from r²SCAN in VASP, lined up by the atoms' potentials in each slab's middle, and followed to the interface along any field there.", "check_against_measurements": {"summary": "The barriers were compared with published measurements on 249 pairs, whatever face was measured and with a pair's two barriers related by its measured gap, and were 0.45 eV off for electrons and 0.53 for holes (root mean square), with the largest misses on wide gaps. Their differences between two substrates under one metal beat predicting none, though for electrons only narrowly without the gaps of over 5 eV, but those between two metals on one substrate didn't: they were 0.44 eV off against 0.38, though 70% of those measured at 0.2 eV or more had the right sign. The works were compared with those of 62 pairs, mostly from liquid drops on ceramics or glass and then raised by 28% (the median by which the solid metals' calculated surface energies exceed their liquids' measured surface tensions), and were 0.76 J/m² too high on average, most of all on nitrides, SiC and diamond, and their differences were worse than predicting none (1.04 against 0.54 J/m²). The dipole is unchecked. Where two metals' barriers were calculated to differ by 0.65 eV or more, the measured difference was typically a third of that, so a ranking of metals is the calculation's, and may not hold in real contacts. The 25 electron barriers that were calculated at 0.6 eV or less, with 1.5 eV or more for holes, were 0.5 eV too low on average. About a fifth of the library was added after this comparison: most of its magnets, ordered alloys and semimetals, every crystal of over 24 atoms, and those with Pr, Nd or a noble gas. Eleven electron barriers with those metals, seven of them Cr's, were then 0.77 eV off, or 0.43 without Cr on BN, which was 2.2 eV too low. Three more were stopped unfinished.", "properties": {"electron barrier": {"bar": "missed, with an error in a change of substrate of 0.63 eV, against a bar of 0.40 and 1.31 for predicting no change", "least_change_taken_as_resolved": "0.65 eV"}, "hole barrier": {"bar": "missed, with an error in a change of substrate of 0.80 eV, against a bar of 0.40 and 1.71 for predicting no change", "least_change_taken_as_resolved": "0.8 eV"}}, "failed": {"a barrier's change between two metals on one substrate": "an error of 0.44 eV, against a bar of 0.40 and 0.38 for predicting no change", "work of separation": "an error in a change of 1.04 J/m², against a bar of 0.45 and 0.54 for predicting no change"}}, "known_limit": "Against measurements of liquid metals on crystals with a gap, this method's works of separation did worse than predicting no change. They are those of ideal, clean faces, and can be many times the measured ones, above all on diamond, SiC and nitrides. Our DFT code often warns that a k-mesh, which is shifted off Γ, lacks the crystal's symmetry. For 107 bulk crystals with that warning, the HSE06 gaps were within 0.1 eV of VASP's. Its effect on the slabs is untested.", "warnings": ["Nothing tests how far the two crystals would react in time, or whether this interface could be grown. Other faces, endings or oxygen contents can give very different values."], "substrate": {"formula": "ZnCO3", "space_group": "R-3c", "lattice_lengths_A": [4.647, 4.647, 14.826], "face": "(10-14)", "cells_in_the_ending": 1, "outer_planes_before_relaxing": "O₂, Zn₂C₂O₂ at 0.8 Å, O₂ at 1.5 Å, O₂ at 2.7 Å", "on_the_relaxed_bare_face": "each element's outermost atom lies at a depth of 0.0 Å for O, 0.7 Å for C and 0.8 Å for Zn", "hse06_gap_eV": 5.84, "r2scan_rvv10_gap_without_spin_orbit_coupling_eV": 4.38, "spin_orbit_coupling_included": true, "bare_ionisation_energy_eV": 8.35, "bare_electron_affinity_eV": 2.51}, "film": {"formula": "Cu3Al", "space_group": "Pmmn", "lattice_lengths_A": [4.175, 5.096, 4.498], "face": "(100)", "cells_in_the_ending": 1, "outer_planes_before_relaxing": "Cu₃Al, Cu₃Al at 2.1 Å", "on_the_relaxed_bare_face": "each element's outermost atom lies at a depth of 0.0 Å for Al and 0.1 Å for Cu", "note": "The lattice lengths are the unstrained crystal's, and the bare levels the strained film's.", "bare_work_function_eV": 4.98}, "fit": "3 cells of Cu₃Al(100) on 2 of ZnCO₃(10-14), with [001] along [1-210], in 67.8 Å² and 212 atoms; the film is strained by +3.3% and −4.6% in the plane and +0.2% along its normal", "values": {"electron_barrier_eV": 2.56, "hole_barrier_eV": 3.28, "work_of_separation_J_per_m2": 0.56, "shortest_distance_across_A": 1.89, "interface_dipole_eV": -0.09}, "standard_errors": {}, "definitions": {"electron_barrier_eV": "The substrate's conduction edge less the Fermi level.", "hole_barrier_eV": "The Fermi level less the substrate's valence edge.", "work_of_separation_J_per_m2": "The energy to part the interface into two relaxed slabs, with the film still strained.", "shortest_distance_across_A": "The shortest distance between an atom of the substrate and one of the film.", "interface_dipole_eV": "How far joining raises the film's levels against the substrate's, from where a common vacuum level puts them."}, "search": ["the learned potential PET-MAD, with D3's dispersion, relaxed 32 placings, and has a work of separation of 0.84 J/m² for this one", "ZnCO₃ ends, before relaxing and in one cell of its face, in O₂, Zn₂C₂O₂ at 0.8 Å, O₂ at 1.5 Å, O₂ at 2.7 Å", "Cu₃Al ends, before relaxing and in one cell of its face, in Cu₃Al, Cu₃Al at 2.1 Å"], "other_endings": [], "bonding": "shortest distance across 1.89 Å (Al–O, the film's atom first); contacts within 1.17 times their covalent radii and 0.7 Å of both atoms' shortest: Al–O 1.5 per nm² at 1.89 Å, Cu–O 1.5 per nm² at 2.27 Å, Cu–Zn 4.4 per nm² at 2.53–2.94 Å", "structure": {"cell_A": [[4.647, 0.0, 0.0], [0.0, 14.59, 0.0], [0.0, 0.0, 44.8]], "symbols": "O O Zn Zn C C O O O O O O Zn Zn C C O O O O O O Zn Zn C C O O O O O O Zn Zn C C O O O O O O Zn Zn C C O O O O O O Zn Zn C C O O O O O O Zn Zn C C O O O O O O Zn Zn C C O O O O O O Zn Zn C C O O O O O O Zn Zn C C O O O O O O Zn Zn C C O O O O O O Zn Zn C C O O O O O O Zn Zn C C O O O O O O Zn Zn C C O O O O Cu Cu Cu Al Cu Cu Cu Al Cu Cu Cu Al Cu Cu Cu Al Cu Cu Cu Al Cu Cu Cu Al Cu Cu Cu Al Cu Cu Cu Al Cu Cu Cu Al Cu Cu Cu Al Cu Cu Cu Al Cu Cu Cu Al Cu Cu Cu Al Cu Cu Cu Al Cu Cu Cu Al Cu Cu Cu Al Cu Cu Cu Al Cu Cu Cu Al", "substrate_atoms": 140, "positions_from_the_learned_potential_A": [[1.59, 5.05, 7.13], [3.05, 1.4, 7.12], [4.6, 0.44, 7.96], [0.04, 4.08, 7.96], [2.39, 2.23, 7.79], [2.26, 5.88, 7.79], [1.09, 2.25, 7.74], [3.56, 5.9, 7.74], [2.99, 3.12, 8.56], [1.66, 6.77, 8.56], [3.98, 0.77, 9.88], [0.66, 4.42, 9.88], [2.34, 3.42, 10.56], [2.3, 7.07, 10.57], [0.01, 5.25, 10.61], [4.64, 1.61, 10.61], [3.37, 5.26, 10.57], [1.27, 1.61, 10.57], [0.64, 6.08, 11.35], [4.0, 2.44, 11.35], [1.68, 3.75, 12.57], [2.97, 0.1, 12.57], [4.65, 6.4, 13.32], [4.65, 2.75, 13.32], [2.32, 0.92, 13.32], [2.32, 4.57, 13.32], [1.03, 0.92, 13.32], [3.61, 4.57, 13.32], [2.97, 1.75, 14.08], [1.68, 5.39, 14.08], [4.0, 6.71, 15.29], [0.64, 3.06, 15.29], [2.32, 2.06, 16.05], [2.32, 5.71, 16.05], [4.65, 3.89, 16.05], [4.65, 0.24, 16.05], [3.36, 3.89, 16.05], [1.29, 0.24, 16.05], [0.64, 4.71, 16.8], [4.0, 1.06, 16.8], [1.68, 2.38, 18.02], [2.97, 6.02, 18.02], [4.65, 5.02, 18.77], [4.65, 1.37, 18.77], [2.32, 6.85, 18.77], [2.32, 3.2, 18.77], [1.03, 6.85, 18.77], [3.61, 3.2, 18.77], [2.97, 0.37, 19.53], [1.68, 4.02, 19.53], [4.02, 5.36, 20.8], [0.63, 1.69, 20.79], [2.33, 0.72, 21.44], [2.32, 4.37, 21.44], [0.01, 2.53, 21.53], [4.64, 6.18, 21.55], [3.37, 2.53, 21.58], [1.28, 6.18, 21.6], [0.67, 3.36, 22.25], [3.98, 7.02, 22.28], [1.69, 1.01, 23.56], [2.97, 4.67, 23.56], [0.02, 3.74, 24.12], [4.62, 0.13, 24.12], [2.4, 5.53, 24.32], [2.27, 1.89, 24.3], [1.11, 5.53, 24.45], [3.55, 1.9, 24.41], [3.09, 6.39, 24.98], [1.57, 2.74, 24.95], [1.59, 12.34, 7.13], [3.05, 8.69, 7.12], [4.6, 7.73, 7.96], [0.04, 11.38, 7.96], [2.39, 9.53, 7.79], [2.26, 13.18, 7.79], [1.09, 9.54, 7.74], [3.56, 13.19, 7.74], [2.99, 10.41, 8.56], [1.66, 14.06, 8.56], [3.98, 8.07, 9.88], [0.66, 11.71, 9.88], [2.34, 10.71, 10.56], [2.3, 14.36, 10.57], [0.01, 12.55, 10.61], [4.64, 8.9, 10.61], [3.37, 12.55, 10.57], [1.27, 8.9, 10.57], [0.64, 13.38, 11.35], [4.0, 9.73, 11.35], [1.68, 11.05, 12.57], [2.97, 7.4, 12.57], [4.65, 13.69, 13.32], [4.65, 10.04, 13.32], [2.32, 8.22, 13.32], [2.32, 11.87, 13.32], [1.03, 8.22, 13.32], [3.61, 11.87, 13.32], [2.97, 9.04, 14.08], [1.68, 12.69, 14.08], [4.0, 14.01, 15.29], [0.64, 10.36, 15.29], [2.32, 9.36, 16.05], [2.32, 13.0, 16.05], [4.65, 11.18, 16.05], [4.65, 7.53, 16.05], [3.36, 11.18, 16.05], [1.29, 7.53, 16.05], [0.64, 12.0, 16.8], [4.0, 8.35, 16.8], [1.68, 9.67, 18.02], [2.97, 13.32, 18.02], [4.65, 12.32, 18.77], [4.65, 8.67, 18.77], [2.32, 14.14, 18.77], [2.32, 10.49, 18.77], [1.03, 14.14, 18.77], [3.61, 10.49, 18.77], [2.97, 7.67, 19.53], [1.68, 11.31, 19.53], [4.02, 12.62, 20.8], [0.63, 9.0, 20.81], [2.33, 8.01, 21.43], [2.31, 11.66, 21.44], [0.01, 9.82, 21.56], [4.64, 13.46, 21.54], [3.37, 9.82, 21.61], [1.28, 13.46, 21.59], [0.68, 10.65, 22.3], [3.97, 14.3, 22.26], [1.66, 8.31, 23.6], [2.93, 11.94, 23.6], [0.02, 11.12, 24.13], [4.62, 7.38, 24.16], [2.38, 12.84, 24.34], [2.25, 9.15, 24.35], [1.1, 12.87, 24.44], [3.52, 9.21, 24.44], [3.1, 13.69, 24.98], [1.51, 9.99, 25.04], [4.44, 10.09, 37.57], [2.12, 6.44, 37.56], [2.12, 8.87, 37.56], [4.44, 7.66, 37.68], [1.21, 7.65, 35.49], [3.54, 6.45, 35.5], [3.54, 8.87, 35.5], [1.22, 10.09, 35.5], [4.42, 10.09, 33.42], [2.1, 6.44, 33.42], [2.1, 8.87, 33.42], [4.42, 7.66, 33.42], [1.23, 7.66, 31.34], [3.53, 6.44, 31.37], [3.53, 8.88, 31.34], [1.23, 10.09, 31.34], [4.47, 10.08, 29.26], [2.1, 6.43, 29.28], [2.11, 8.89, 29.24], [4.39, 7.64, 29.3], [1.15, 7.66, 27.29], [3.45, 6.44, 27.14], [3.58, 8.86, 27.23], [1.27, 10.08, 26.93], [4.44, 5.22, 37.57], [2.12, 1.58, 37.56], [2.12, 4.01, 37.56], [4.44, 2.79, 37.68], [1.21, 2.79, 35.49], [3.54, 1.58, 35.5], [3.54, 4.0, 35.5], [1.22, 5.22, 35.5], [4.42, 5.22, 33.42], [2.1, 1.57, 33.42], [2.1, 4.01, 33.42], [4.42, 2.79, 33.42], [1.22, 2.79, 31.35], [3.54, 1.58, 31.35], [3.53, 4.0, 31.34], [1.23, 5.22, 31.35], [4.4, 5.23, 29.32], [2.11, 1.59, 29.26], [2.1, 4.0, 29.26], [4.48, 2.79, 29.23], [1.25, 2.79, 27.06], [3.55, 1.57, 27.23], [3.54, 4.01, 27.24], [1.12, 5.23, 27.23], [4.44, 0.36, 37.57], [2.12, 11.3, 37.56], [2.12, 13.74, 37.56], [4.44, 12.52, 37.68], [1.21, 12.52, 35.49], [3.54, 11.31, 35.5], [3.54, 13.73, 35.5], [1.22, 0.36, 35.5], [4.42, 0.36, 33.42], [2.1, 11.3, 33.42], [2.1, 13.74, 33.42], [4.42, 12.52, 33.42], [1.23, 12.51, 31.34], [3.54, 11.3, 31.33], [3.54, 13.73, 31.37], [1.23, 0.36, 31.35], [4.39, 0.35, 29.33], [2.12, 11.29, 29.23], [2.11, 13.74, 29.28], [4.41, 12.54, 29.28], [1.16, 12.49, 27.24], [3.6, 11.29, 27.22], [3.47, 13.71, 27.14], [1.14, 0.35, 27.29]], "relaxed_positions_A": [[1.59, 5.05, 7.13], [3.05, 1.4, 7.12], [4.6, 0.44, 7.96], [0.04, 4.08, 7.96], [2.39, 2.23, 7.79], [2.26, 5.88, 7.79], [1.09, 2.25, 7.74], [3.56, 5.9, 7.74], [2.99, 3.12, 8.56], [1.66, 6.77, 8.56], [3.98, 0.77, 9.88], [0.66, 4.42, 9.88], [2.34, 3.42, 10.56], [2.3, 7.07, 10.57], [0.01, 5.25, 10.61], [4.64, 1.61, 10.61], [3.37, 5.26, 10.57], [1.27, 1.61, 10.57], [0.64, 6.08, 11.35], [4.0, 2.44, 11.35], [1.68, 3.75, 12.57], [2.97, 0.1, 12.57], [4.65, 6.4, 13.32], [4.65, 2.75, 13.32], [2.32, 0.92, 13.32], [2.32, 4.57, 13.32], [1.03, 0.92, 13.32], [3.61, 4.57, 13.32], [2.97, 1.75, 14.08], [1.68, 5.39, 14.08], [4.0, 6.71, 15.29], [0.64, 3.06, 15.29], [2.32, 2.06, 16.05], [2.32, 5.71, 16.05], [4.65, 3.89, 16.05], [4.65, 0.24, 16.05], [3.36, 3.89, 16.05], [1.29, 0.24, 16.05], [0.64, 4.71, 16.8], [4.0, 1.06, 16.8], [1.68, 2.38, 18.02], [2.97, 6.02, 18.02], [4.65, 5.02, 18.77], [4.65, 1.37, 18.77], [2.32, 6.85, 18.77], [2.32, 3.2, 18.77], [1.03, 6.85, 18.77], [3.61, 3.2, 18.77], [2.97, 0.37, 19.53], [1.68, 4.02, 19.53], [4.01, 5.33, 20.75], [0.64, 1.69, 20.73], [2.32, 0.71, 21.48], [2.34, 4.39, 21.47], [0.01, 2.53, 21.48], [4.63, 6.2, 21.51], [3.38, 2.52, 21.52], [1.28, 6.17, 21.53], [0.68, 3.34, 22.22], [3.99, 7.02, 22.21], [1.68, 1.0, 23.49], [3.02, 4.62, 23.48], [0.04, 3.7, 24.12], [4.62, 0.06, 24.14], [2.43, 5.5, 24.22], [2.28, 1.87, 24.24], [1.14, 5.48, 24.33], [3.57, 1.86, 24.32], [3.09, 6.37, 24.87], [1.6, 2.71, 24.91], [1.59, 12.34, 7.13], [3.05, 8.69, 7.12], [4.6, 7.73, 7.96], [0.04, 11.38, 7.96], [2.39, 9.53, 7.79], [2.26, 13.18, 7.79], [1.09, 9.54, 7.74], [3.56, 13.19, 7.74], [2.99, 10.41, 8.56], [1.66, 14.06, 8.56], [3.98, 8.07, 9.88], [0.66, 11.71, 9.88], [2.34, 10.71, 10.56], [2.3, 14.36, 10.57], [0.01, 12.55, 10.61], [4.64, 8.9, 10.61], [3.37, 12.55, 10.57], [1.27, 8.9, 10.57], [0.64, 13.38, 11.35], [4.0, 9.73, 11.35], [1.68, 11.05, 12.57], [2.97, 7.4, 12.57], [4.65, 13.69, 13.32], [4.65, 10.04, 13.32], [2.32, 8.22, 13.32], [2.32, 11.87, 13.32], [1.03, 8.22, 13.32], [3.61, 11.87, 13.32], [2.97, 9.04, 14.08], [1.68, 12.69, 14.08], [4.0, 14.01, 15.29], [0.64, 10.36, 15.29], [2.32, 9.36, 16.05], [2.32, 13.0, 16.05], [4.65, 11.18, 16.05], [4.65, 7.53, 16.05], [3.36, 11.18, 16.05], [1.29, 7.53, 16.05], [0.64, 12.0, 16.8], [4.0, 8.35, 16.8], [1.68, 9.67, 18.02], [2.97, 13.32, 18.02], [4.65, 12.32, 18.77], [4.65, 8.67, 18.77], [2.32, 14.14, 18.77], [2.32, 10.49, 18.77], [1.03, 14.14, 18.77], [3.61, 10.49, 18.77], [2.97, 7.67, 19.53], [1.68, 11.31, 19.53], [4.01, 12.62, 20.74], [0.66, 9.01, 20.76], [2.31, 7.95, 21.57], [2.32, 11.62, 21.49], [0.0, 9.81, 21.51], [4.65, 13.45, 21.48], [3.36, 9.8, 21.53], [1.28, 13.46, 21.51], [0.64, 10.65, 22.26], [4.0, 14.3, 22.21], [1.61, 8.32, 23.64], [2.92, 11.96, 23.49], [-0.04, 11.04, 24.14], [4.88, 7.29, 24.98], [2.34, 12.84, 24.24], [2.26, 9.2, 24.3], [1.04, 12.84, 24.3], [3.52, 9.26, 24.33], [3.02, 13.68, 24.91], [1.54, 10.06, 25.02], [4.52, 9.99, 37.69], [2.2, 6.35, 37.68], [2.2, 8.78, 37.68], [4.52, 7.56, 37.79], [1.29, 7.56, 35.6], [3.62, 6.35, 35.61], [3.62, 8.77, 35.61], [1.3, 9.99, 35.61], [4.5, 9.99, 33.54], [2.18, 6.34, 33.53], [2.18, 8.78, 33.54], [4.5, 7.56, 33.53], [1.33, 7.57, 31.43], [3.61, 6.35, 31.46], [3.61, 8.77, 31.42], [1.3, 9.99, 31.43], [4.57, 9.97, 29.32], [2.18, 6.34, 29.34], [2.21, 8.78, 29.26], [4.5, 7.54, 29.38], [1.25, 7.56, 27.28], [3.57, 6.33, 27.25], [3.7, 8.74, 27.25], [1.36, 9.97, 26.9], [4.52, 5.13, 37.69], [2.2, 1.48, 37.68], [2.2, 3.91, 37.68], [4.52, 2.7, 37.79], [1.29, 2.7, 35.6], [3.62, 1.49, 35.61], [3.62, 3.91, 35.61], [1.3, 5.13, 35.61], [4.5, 5.13, 33.54], [2.18, 1.48, 33.53], [2.18, 3.92, 33.54], [4.5, 2.7, 33.53], [1.31, 2.7, 31.46], [3.61, 1.49, 31.45], [3.62, 3.9, 31.45], [1.31, 5.13, 31.44], [4.48, 5.13, 29.42], [2.18, 1.48, 29.35], [2.18, 3.9, 29.36], [4.55, 2.69, 29.34], [1.3, 2.68, 27.16], [3.62, 1.46, 27.33], [3.61, 3.89, 27.33], [1.21, 5.11, 27.3], [4.52, 0.27, 37.69], [2.2, 11.21, 37.68], [2.2, 13.64, 37.68], [4.52, 12.43, 37.79], [1.29, 12.42, 35.6], [3.62, 11.22, 35.61], [3.62, 13.64, 35.61], [1.3, 0.27, 35.61], [4.5, 0.27, 33.54], [2.18, 11.21, 33.53], [2.18, 13.64, 33.54], [4.5, 12.43, 33.53], [1.33, 12.42, 31.45], [3.62, 11.2, 31.44], [3.62, 13.63, 31.47], [1.31, 0.26, 31.45], [4.47, 0.25, 29.43], [2.21, 11.18, 29.33], [2.18, 13.64, 29.37], [4.49, 12.42, 29.4], [1.25, 12.37, 27.36], [3.68, 11.17, 27.32], [3.56, 13.59, 27.26], [1.22, 0.23, 27.32]], "largest_force_eV_per_A": 0.239}, "run_times": ["structure search with the learned potential PET-MAD and D3 (212 atoms): 1,371 s on 16 vCPUs (AMD EPYC).", "r²SCAN+rVV10 potentials and edges of a bulk crystal in our DFT code (10 atoms): 5 s on 16 vCPUs (AMD EPYC).", "HSE06 band edges of a bulk crystal in our DFT code (10 atoms): 6 s on 16 vCPUs (AMD EPYC).", "r²SCAN+rVV10 relaxation of a slab in our DFT code, 4 runs (72 to 212 atoms): 48 to 2,556 s each on 16 vCPUs (AMD EPYC, Intel Xeon).", "r²SCAN+rVV10 single point of a slab in our DFT code, 3 runs (72 to 212 atoms): 69 to 529 s each on 16 vCPUs (AMD EPYC)."]}